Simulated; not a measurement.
{"film": "amorphous In–Ga–Zn oxide (In:Ga:Zn = 2:3:1)", "defect": "one H in an oxygen vacancy", "series": "Single H atoms in oxygen vacancies in amorphous In–Ga–Zn oxide (In:Ga:Zn = 2:3:1), from site to site", "method": "Plane-wave PAW DFT in our DFT code, at the one k-point (¼, ¼, ¼) and at the film's own fixed lattice. r²SCAN found the structures, with the middle of a smooth cutoff at 330 eV in the searches and then at 540 eV. HSE06, DD-PBE0 and HISS are single points at those structures, at 510 eV. DD-PBE0 has 1/ε∞ = 0.282 of exact exchange, by the film's calculated ε∞, and HISS is a double range-separated hybrid. An even number of electrons was relaxed without spin, and then tested for a lower magnetic state in r²SCAN, but in the hybrids only at saddles with a narrow gap. \"HSE06, relaxed\" is no single point, but has each structure converged again in HSE06. At each charge DFT relaxed starting structures about the site, and for a full shell that stayed there a learned potential proposed more. The lowest form at the site was taken, which needn't be the lowest in the cell. Where hops were searched, it then settled, step by step, into any lower minimum that it reaches with its electrons kept, either over less than 0.2 eV or, if that minimum is no hop away, by a way no higher than its lowest hop. Values are for the settled form unless they say otherwise. Only forms with the H on metal were searched, and a hydroxyl beside trapped electrons may lie lower. Further electrons count as the defect's if a metal within 4.2 Å of the H has a good share of them, so their trap may be a new bond beside it. Some starts at −1 moved metals or an O by 1 to 3 Å to make room for one, and how fast such a form arises is unknown. The learned potential followed up only the first round of those starts, and only where that gave a new or lower form. A hop moves an O or H by over 1.5 Å to another site, or changes what an H is bonded to. It keeps any trapped electrons at every minimum and saddle on its way, and in r²SCAN has a barrier back of at least 0.15 eV. Its barrier is r²SCAN's highest saddle over the start, with no zero-point energy or correction for images. Where it has several, those within 0.1 eV of that one were tested too, and some lower ones, as where its prefactor is large. Its rate adds the waiting time over any of them that lengthens the wait by a quarter or more in some method. An untested one may still be the slowest. A rate is along that one way, and counts no time in any minimum but the start. A hop's end may fall further. A single hop may be undone, so these aren't the activation energies of diffusion. Climbing-image nudged elastic bands (NEBs) ran towards the likeliest neighbouring minima. A saddle was sought at each hump, and any that converged was relaxed down both sides, until saddles, or NEBs with no hump, joined the two ends, or a few rounds had run. The lowest hops found are given, with each sort of end in turn. Rates are from harmonic transition-state theory with quantum modes and no thermal expansion, times Skodje and Truhlar's tunnelling factor for a parabolic barrier. A prefactor is one saddle's rate divided by exp(−barrier/kT), so it includes the zero-point energy, which the barrier leaves out. Every method's rate has r²SCAN's prefactor, in which any other mode within 15 cm⁻¹ of zero counts as 15. The modes are the whole cell's, at the lower cutoff. Structures and charges are r²SCAN's. In, Ga and Zn count as bonded to O within 2.65, 2.35 and 2.5 Å, and to H within 2.45, 2.2 and 2.25. A bond to O is broken or made if it passes that by 0.15 Å on both sides. Coordinates are in Å from the O, the vacant site, the H or the middle of two H.", "film's_making": "The film is modelled by 8 cubic, periodic and stoichiometric cells of 174 atoms, with no surface and no hydrogen of their own. A learned potential cooled each from a melt, at 10 K/ps from 1,900 to 700 K, at no pressure. r²SCAN relaxed the cells to zero pressure, though a cube keeps a shear stress of about 1 GPa, and aged them: it put a vacancy (neutral, and +2) or a proton at each O, or a hydride beside each metal atom, relaxed, undid that and relaxed again, and kept any form that was over 0.04 eV lower with no O–O or metal–metal bond. A wider search can still find lower ones. A sputtered or ALD film isn't made so, and its structure may differ.", "known_errors": "At 34 sites r²SCAN's search was repeated with twice the effort and another seed. Of their 50 lowest barriers, 37 stayed within 0.05 eV. The rest moved by a median of 24%, and three several-fold, mostly as the defect began in another form. At the full cutoff and with opposite finite differences, 12 hops' r²SCAN prefactors moved by 0.08 of a decade (root mean square; 20%), but the harmonic approximation itself wasn't tested. Converged again in cells eight times as large, in r²SCAN at the lower cutoff, 61 barriers moved by 0.10 eV (root mean square; 12% of their mean), and most where the defect rearranges the film widely. Nine more had saddles whose filled level lay over r²SCAN's conduction edge or within 0.3 eV of it, and at least four of those ionised. Even with their electrons kept at the defect, the nine fell by 25% on average (17% in HSE06 at those structures), and two by over 75%. At the same structures, 31 r²SCAN barriers differed in VASP by 0.05 eV (root mean square; 6%). Against the RPA at the same structures, 36 barriers of defects with H were on average 12% lower in r²SCAN, and 7 to 8% in HSE06 and DD-PBE0, while HISS's scattered by 12%. For 24 of bare vacancies, the root mean square difference was 5% in HSE06 and DD-PBE0, 10% in r²SCAN and 14% in HISS.", "lab_check": "We found no measured barrier or rate that is known to be this defect's, so these values are unchecked. Models of films' anneals and transistors' drift that were built on like calculations have missed their tests against measurements.", "cell": {"atoms": "In24 Ga36 Zn12 O102", "side_Å": 12.92, "film's_density_g/cm³": 5.81}, "site": "cell 8, site 119 (InGaZn), an O that was chosen at random, apart from its cell's others", "charges": [{"charge": "+1", "start": {"vacant_O_site_in_the_perfect_film": {"its_metals_(and_how_many_O_each_has)": "Ga at 1.84 Å (5 O), Zn at 1.97 Å (4 O), In at 2.06 Å (5 O)", "Bader_charge_e": -1.3, "electron's_potential_energy_over_the_mean_at_O_eV": -0.14}, "hydrogen_is": "H on metal", "hydrogen": [{"nearest_O_Å": 2.607, "its_metals": "In at 1.77 Å (4 O), Zn at 1.92 Å (4 O)", "Bader_charge_e": -0.39}]}, "search": "73 relaxations at neighbouring places, 44 NEBs and 47 saddles", "hops": [{"hop": "from H on metal to a hydroxyl", "saddles_on_the_way": 1, "H_moves_Å": [2.77], "film's_change": {"furthest_move": "O by 0.39 Å"}, "saddle": {"its_unstable_mode_moves_most": "H", "hydrogen": [{"nearest_O_Å": 1.398, "next_O_Å": 2.56, "between_those_O_Å": 2.92, "nearest_O's_metals": "Ga at 1.83 Å (4 O), Zn at 2.13 Å (4 O), In at 2.20 Å (6 O)", "its_metals": "In at 1.88 Å (4 O), Zn at 1.92 Å (4 O)", "Bader_charge_e": 0.02}], "atoms_within_3.5_Å_of_the_moving_H_xyz": "H 0.00 0.00 0.00; O -0.57 -1.10 -0.65; In 0.70 1.74 0.02; Zn -1.67 -0.19 0.93; Ga 1.00 -2.05 -0.70; O -2.16 1.33 -0.33; O 2.23 -1.34 0.50; O 0.13 1.79 -2.05; O 2.62 1.24 -1.07; O 0.04 -2.39 2.00; Ga -1.65 1.32 -2.36; O 1.69 -1.44 -2.36; Zn 1.69 0.53 -2.75; O -3.19 -1.18 0.14; In -2.29 -1.86 -1.79; O -1.87 -0.37 2.88; In 1.81 -1.46 2.61", "imaginary_wavenumber_cm⁻¹": 1121}, "end": {"hydrogen_is": "a hydroxyl", "hydrogen": [{"nearest_O_Å": 0.989, "next_O_Å": 1.81, "between_those_O_Å": 2.78, "nearest_O's_metals": "Ga at 1.89 Å (4 O), Zn at 2.24 Å (4 O), In at 2.25 Å (6 O)", "Bader_charge_e": 0.59}], "trapped_electrons": {"of_the_highest_filled_level": "In with 3 O has 30% (and gains 0.87 e), Zn with 4 O has 8% (and gains 0.11 e)", "closest_of_those_metals": "In–Zn at 2.93 Å, against 3.31 in the perfect film"}}, "end_over_the_start_eV": {"r²SCAN": 0.11, "HSE06": 0.05, "DD-PBE0": 0.1, "HISS": 0.27, "HSE06, relaxed": 0.05}, "barrier_eV": {"r²SCAN": 1.15, "HSE06": 1.18, "DD-PBE0": 1.23, "HISS": 1.39, "HSE06, relaxed": 1.18}, "barrier's_range_across_methods": {"eV": 0.24, "percent_of_their_mean": 20}, "zero-point_change_eV": -0.06, "rates": {"100 °C": {"prefactor_THz": 140.0, "log10_of_the_rate_per_second": {"r²SCAN": -1.3, "HSE06": -1.8, "DD-PBE0": -2.5, "HISS": -4.6, "HSE06, relaxed": -1.8}, "range_in_decades": 3.3, "H's_rate_over_D's": 2.9}, "250 °C": {"prefactor_THz": 61.0, "log10_of_the_rate_per_second": {"r²SCAN": 2.8, "HSE06": 2.4, "DD-PBE0": 1.9, "HISS": 0.4, "HSE06, relaxed": 2.4}, "range_in_decades": 2.3, "H's_rate_over_D's": 2.0}, "400 °C": {"prefactor_THz": 44.0, "log10_of_the_rate_per_second": {"r²SCAN": 5.1, "HSE06": 4.8, "DD-PBE0": 4.4, "HISS": 3.3, "HSE06, relaxed": 4.8}, "range_in_decades": 1.8, "H's_rate_over_D's": 1.7}}}, {"hop": "H moves among the metals", "saddles_on_the_way": 5, "at_the_highest": "a rearrangement on the way", "H_moves_Å": [2.18], "film's_change": {"furthest_move": "Ga by 2.27 Å", "move_over_0.5_Å": "2 Ga, 12 O, 5 Zn and 2 In", "bonds_broken": "4 In–O, 4 Ga–O and 8 Zn–O", "bonds_made": "5 In–O, 5 Ga–O and 8 Zn–O"}, "saddle": {"its_unstable_mode_moves_most": "Ga", "hydrogen": [{"nearest_O_Å": 2.558, "its_metals": "Ga at 1.68 Å (3 O), In at 1.87 Å (4 O)", "Bader_charge_e": -0.44}], "moving_O's_metals": "Ga at 1.82 Å (4 O), In at 2.04 Å (6 O)", "atoms_within_3.5_Å_of_the_moving_O_xyz": "O 0.00 0.00 0.00; Ga 0.72 -1.30 1.05; In 0.99 0.37 -1.75; Ga 0.46 2.08 1.60; Ga -2.45 -1.08 -0.52; O -2.61 0.04 0.93; O -0.64 -1.61 2.29; O 2.75 -0.48 -0.70; O -0.53 2.88 0.27; O -1.58 -2.58 -0.02; Ga -1.67 -0.08 2.53; O -0.22 0.97 2.89; O 1.42 -2.82 0.25; O 2.24 1.91 1.20; O 2.18 -0.89 2.18; O -0.90 1.14 -2.89; H -2.13 -1.28 -2.15; O 1.27 -1.73 -2.49; O 1.54 2.58 -1.67", "imaginary_wavenumber_cm⁻¹": 120}, "end": {"hydrogen_is": "H on metal", "hydrogen": [{"nearest_O_Å": 2.535, "its_metals": "In at 1.83 Å (5 O), In at 2.14 Å (6 O)", "Bader_charge_e": -0.41}]}, "end_over_the_start_eV": {"r²SCAN": 0.93, "HSE06": 0.95, "DD-PBE0": 0.95, "HISS": 0.98, "HSE06, relaxed": 0.94}, "barrier_eV": {"r²SCAN": 1.16, "HSE06": 1.13, "DD-PBE0": 1.12, "HISS": 1.08, "HSE06, relaxed": 1.13}, "barrier's_range_across_methods": {"eV": 0.08, "percent_of_their_mean": 7}, "zero-point_change_eV": 0.02, "rates": {"100 °C": {"prefactor_THz": 13.0, "log10_of_the_rate_per_second": {"r²SCAN": -2.6, "HSE06": -2.1, "DD-PBE0": -2.0, "HISS": -1.5, "HSE06, relaxed": -2.1}, "range_in_decades": 1.1, "H's_rate_over_D's": 1.0}, "250 °C": {"prefactor_THz": 17.0, "log10_of_the_rate_per_second": {"r²SCAN": 2.0, "HSE06": 2.3, "DD-PBE0": 2.5, "HISS": 2.8, "HSE06, relaxed": 2.4}, "range_in_decades": 0.8, "H's_rate_over_D's": 1.0}, "400 °C": {"prefactor_THz": 18.0, "log10_of_the_rate_per_second": {"r²SCAN": 4.5, "HSE06": 4.8, "DD-PBE0": 4.9, "HISS": 5.2, "HSE06, relaxed": 4.8}, "range_in_decades": 0.6, "H's_rate_over_D's": 1.0}}}, {"hop": "from H on metal to a hydroxyl", "saddles_on_the_way": 3, "H_moves_Å": [2.42], "film's_change": {"furthest_move": "Ga by 2.46 Å", "move_over_0.5_Å": "3 Ga, 6 O and 3 Zn", "bonds_broken": "2 In–O, 4 Ga–O and 4 Zn–O", "bonds_made": "3 In–O, 5 Ga–O and 3 Zn–O"}, "saddle": {"its_unstable_mode_moves_most": "H", "hydrogen": [{"nearest_O_Å": 1.484, "its_metals": "In at 1.82 Å (4 O)", "Bader_charge_e": -0.02}], "atoms_within_3.5_Å_of_the_moving_H_xyz": "H 0.00 0.00 0.00; O 0.16 -0.54 1.37; In 0.11 0.90 -1.58; Ga -1.37 0.10 2.08; Zn -2.06 -1.63 -0.88; In 0.88 -2.43 1.03; O 1.35 -2.44 -1.08; O 1.11 2.79 -0.81; O 3.13 -0.09 -0.33; O -2.64 1.36 1.30; O -2.74 0.07 -1.78; O 1.99 0.08 -2.67; O -1.06 -3.17 0.41; O -1.49 2.71 -1.51", "imaginary_wavenumber_cm⁻¹": 635}, "end": {"hydrogen_is": "a hydroxyl", "hydrogen": [{"nearest_O_Å": 0.97, "next_O_Å": 2.38, "between_those_O_Å": 3.25, "nearest_O's_metals": "Ga at 1.96 Å (5 O), In at 2.14 Å (5 O)", "Bader_charge_e": 0.6}], "trapped_electrons": {"of_the_highest_filled_level": "In with 4 O has 32% (and gains 0.87 e), Zn with 3 O has 9% (and gains 0.16 e)", "closest_of_those_metals": "In–Zn at 2.98 Å, against 3.31 in the perfect film"}}, "end_over_the_start_eV": {"r²SCAN": 0.51, "HSE06": 0.45, "DD-PBE0": 0.47, "HISS": 0.6, "HSE06, relaxed": 0.43}, "barrier_eV": {"r²SCAN": 1.27, "HSE06": 1.25, "DD-PBE0": 1.25, "HISS": 1.33, "HSE06, relaxed": 1.24}, "barrier's_range_across_methods": {"eV": 0.09, "percent_of_their_mean": 7}, "zero-point_change_eV": -0.05, "other_saddles_that_slow_it": [{"over_r²SCAN's_highest_eV": {"r²SCAN": -0.1, "HSE06": -0.12, "DD-PBE0": -0.14, "HISS": -0.25}, "imaginary_wavenumber_cm⁻¹": 120, "zero-point_change_eV": 0.02, "prefactor_THz": {"100 °C": 13.0, "250 °C": 17.0, "400 °C": 18.0}}], "rates": {"100 °C": {"prefactor_THz": 90.0, "log10_of_the_rate_per_second": {"r²SCAN": -3.3, "HSE06": -3.0, "DD-PBE0": -3.0, "HISS": -4.1, "HSE06, relaxed": -2.9}, "range_in_decades": 1.2, "H's_rate_over_D's": 1.8}, "250 °C": {"prefactor_THz": 61.0, "log10_of_the_rate_per_second": {"r²SCAN": 1.4, "HSE06": 1.7, "DD-PBE0": 1.6, "HISS": 0.9, "HSE06, relaxed": 1.7}, "range_in_decades": 0.8, "H's_rate_over_D's": 1.5}, "400 °C": {"prefactor_THz": 51.0, "log10_of_the_rate_per_second": {"r²SCAN": 4.0, "HSE06": 4.2, "DD-PBE0": 4.2, "HISS": 3.7, "HSE06, relaxed": 4.3}, "range_in_decades": 0.6, "H's_rate_over_D's": 1.3}}, "notes": ["Its rates, and H's over D's (in r²SCAN), count the other saddle given too, while the barrier and the prefactor beside them are those of r²SCAN's highest alone. A height over it is from single points at both saddles, as the search left them, with spin tested only at a narrow gap. Relaxed HSE06 takes HSE06's."]}]}], "note_on_the_runs": "A run of rough relaxations has up to four, with the time of all and the steps of the longest.", "run_times": ["rough r²SCAN relaxations of a search, in our DFT code, 27 runs (174 atoms): 443 to 3,092 s each on 4 vCPUs (AMD EPYC, Intel Xeon).", "rough r²SCAN bands, with their saddles and descents, in our DFT code, 16 runs (174 atoms): 508 to 3,906 s each on 8 vCPUs (AMD EPYC, Intel Xeon).", "rough r²SCAN bands, with their saddles and descents, in our DFT code, 28 runs (174 atoms): 235 to 6,222 s each on 4 vCPUs (AMD EPYC, Intel Xeon).", "r²SCAN saddle search and single point, in our DFT code, 3 runs (174 atoms): 201 to 686 s each on 8 vCPUs (AMD EPYC, Intel Xeon).", "single points in HSE06, DD-PBE0, HISS, with the search for lower states, in our DFT code, 6 runs (174 atoms): 43 to 56 s each on one H100.", "HSE06 saddle search and single point, in our DFT code, 3 runs (174 atoms): 31 to 43 s each on one H100.", "r²SCAN relaxation and single point, in our DFT code, 3 runs (174 atoms): 205 to 448 s each on 8 vCPUs (AMD EPYC, Intel Xeon).", "HSE06 relaxation and single point, in our DFT code, 3 runs (174 atoms): 25 to 30 s each on one H100.", "the whole cell's rough r²SCAN force constants, by finite differences, in our DFT code, 4 runs (174 atoms): 200 to 249 s each on one H100.", "single points in r²SCAN, HSE06, DD-PBE0, HISS, with the search for lower states, in our DFT code, 2 runs (174 atoms): 43 to 46 s each on one H100."]}